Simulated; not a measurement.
{"title": "Diffusion of Ag through Ti₃SiC₂, as an interstitial", "series": ["Ag in conducting carbides, between the sites", "Guests in Ti₃SiC₂, between the sites"], "method": "Plane-wave PAW DFT in our DFT code, in a neutral periodic cell of the ideal crystal, of fixed size, at 0 K, with no zero-point energy or spin–orbit coupling. The learned potential PET-OMat-S 1.0 proposed starting structures, and gives none of the values. r²SCAN relaxed them with quicker settings: a 2×2×2 k-mesh, a smearing of 0.2 eV, coarser grids, larger cores for a host's late metals, and plane waves that fade out around 390 eV. r²SCAN's energies are single points at those structures, on a 6×6×4 mesh (interpolated from a coarser one) with that cutoff at 450 eV and a search for lower electronic and magnetic states, and are extrapolated from a smearing of 0.1 eV to none. PBEsol, RPBE and optB86b-vdW gave single points on the coarse mesh, with spin only where r²SCAN has moments and with those structures stretched to each one's own lattice, and take r²SCAN's correction for the mesh. HSE06 did likewise at r²SCAN's lattice, for r²SCAN's lowest form and highest saddle alone, though a hybrid on so coarse a mesh is unreliable in a conductor.", "search": "The potential found 17 forms and tried 69 paths between them. r²SCAN then made 15 relaxations, screened the saddles that could matter by single points, and made 19 climbing-image elastic bands, from bent starts. No saddle's vibrations were calculated. The search lets the guest push out a host atom that stays near, but adds no other defect to the ideal crystal. This is diffusion through the perfect lattice, while in a real film grain boundaries are often much faster.", "definitions": "The migration barrier is the highest saddle of the lowest path found on which the guest can travel without end, over the defect's lowest form. The highest saddle over the guest's own element is the solution energy plus the barrier. The guest comes from face-centred cubic Ag. The host's formation energy takes its carbon from diamond. A relaxation volume is by how much the defect would swell the crystal at a fixed shape (which the bulk modulus also assumes), and directions are on the conventional cell's three axes.", "known_errors": "Interstitials' barriers in compounds haven't been checked against measurements. In tests, a final mesh 1.6 times as dense moved 9 barriers by 0.01 eV on average (0.4% of their size, and 0.03 eV at most), and 21 vacancies' formation energies by 0.03 eV on average (1.4% of their size, and 0.13 eV at most). Cells of twice the size moved 14 barriers by 0.09 eV on average (3.0% of their size, and 0.39 eV at most), and 12 vacancies' formation energies by 0.07 eV on average (2.3% of their size, and 0.29 eV at most). VASP in our DFT code's place moved 7 barriers by 0.01 eV on average (0.3% of their size, and 0.02 eV at most), and 4 vacancies' formation energies by 0.01 eV on average (0.3% of their size, and 0.02 eV at most). The search can miss a lower path or form. Of 53 routes that a test searched again, twice as hard and with other potentials, 4 ended with a saddle or a resting form over 0.1 eV lower, and 2 with one that much higher, by up to 23% of the barrier. ", "host": {"name": "Ti₃SiC₂", "structure": "layered MAX phase", "space_group": "P6_3/mmc (194)", "r²SCAN lattice constants, Å": [3.067, 3.067, 17.681], "r²SCAN bulk modulus, GPa": 193, "supercell": "192 sites, at least 12.27 Å from their images", "formation energy, eV per atom": {"r²SCAN": -0.97, "PBEsol": -0.93, "RPBE": -0.86, "optB86b-vdW": -0.93}, "r²SCAN mean Bader charges, e": {"Ti": 1.63, "Si": -1.05, "C": -1.92}}, "values": {"migration barrier, eV": {"r²SCAN": 0.07, "PBEsol": 0.06, "RPBE": 0.06, "optB86b-vdW": 0.07, "HSE06": 0.05}, "solution energy, eV": {"r²SCAN": 2.18, "PBEsol": 2.15, "RPBE": 2.22, "optB86b-vdW": 2.3}, "highest saddle over the guest's own element, eV": {"r²SCAN": 2.25, "PBEsol": 2.22, "RPBE": 2.27, "optB86b-vdW": 2.37}, "directions": "That barrier is for travel within the (0 0 1) plane or any equivalent. No way in all three dimensions was established.", "agreement": "r²SCAN, PBEsol, RPBE and optB86b-vdW put the migration barrier from 0.06 to 0.07 eV, a spread of 14% of r²SCAN's value."}, "rates": {"about": "Each is log₁₀ of a rate in s⁻¹, as ν exp(−E/kT) with that functional's energy. ν is 0.87 THz, the frequency in a sine-shaped well of the limiting hop's r²SCAN height, length and mass. That leaves out the entropy and the number of equivalent hops, which can add two or more decades, and an error of 0.1 eV is 0.75 decades at 400 °C. Where the barrier is under a few kT, this law doesn't hold.", "one interstitial's passages over the highest saddle": {"100 °C": {"r²SCAN": 11.0, "PBEsol": 11.1, "RPBE": 11.2, "optB86b-vdW": 11.0}, "400 °C": {"r²SCAN": 11.4, "PBEsol": 11.5, "RPBE": 11.5, "optB86b-vdW": 11.4}, "800 °C": {"r²SCAN": 11.6, "PBEsol": 11.7, "RPBE": 11.7, "optB86b-vdW": 11.6}}}, "the lowest form, in r²SCAN": {"form": "The guest lies off the sites, 1.75 Å from the nearest. Empty or shared sites: Si (1.8 Å from the guest), Si (1.8 Å from the guest), Si (1.8 Å from the guest). An atom of Si lies off the sites, 2.38 Å from the guest. An atom of Si lies off the sites, 2.38 Å from the guest. An atom of Si lies off the sites, 2.38 Å from the guest.", "guest's nearest atoms' distances, Å": {"Si": [2.38, 2.38, 2.38], "Ti": [2.76, 2.76, 2.76, 2.76, 2.77, 2.77]}, "guest's Bader charge, e": -1.04, "guest's Bader volume, Å³": 19.0, "guest's moment, μB": 0.0, "relaxation volume, Å³": 17.1, "atoms around the guest (x y z from it, Å)": "Si 1.62 1.74 0.00; Si -2.32 0.54 0.00; Si 0.73 -2.27 0.00; Ti -1.57 -0.88 -2.09; Ti -1.57 -0.88 2.09; Ti 1.57 -0.89 -2.09; Ti 1.56 -0.89 2.09; Ti 0.01 1.82 2.09; Ti 0.01 1.82 -2.09; C 0.00 0.02 -3.16; C 0.00 0.02 3.16"}, "the highest saddle, in r²SCAN": {"on a hop in which": "the guest moves 1.48 Å, an atom of Si moves 1.46 Å and an atom of Si moves 1.34 Å", "guest's nearest atoms' distances, Å": {"Si": [2.35, 2.36, 2.47], "Ti": [2.65, 2.65, 2.71, 2.71, 3.0, 3.0]}, "guest's Bader charge, e": -1.05, "guest's Bader volume, Å³": 19.1, "guest's moment, μB": 0.0, "relaxation volume, Å³": 16.2, "atoms around the guest (x y z from it, Å)": "Si 2.35 0.03 0.00; Si -2.13 -1.02 0.00; Si -0.69 2.37 0.00; Ti -0.40 -1.53 2.12; Ti -0.40 -1.53 -2.12; Ti 1.22 1.22 2.09; Ti 1.22 1.22 -2.09; Ti -1.88 1.15 2.03; Ti -1.88 1.15 -2.03; C -0.34 0.28 3.16; C -0.34 0.28 -3.16; Si -0.32 -3.23 0.00"}, "path": {"about": "Energies here are r²SCAN's with the quicker settings, over form A, which is the lowest with the final ones. These hops can be repeated without end, and each round advances the guest by 5.31 Å along [1 2 0] on average.", "forms": {"A": {"energy, eV": 0.0, "form": "The guest lies off the sites, 1.75 Å from the nearest. Empty or shared sites: Si (1.8 Å from the guest), Si (1.8 Å from the guest), Si (1.8 Å from the guest). An atom of Si lies off the sites, 2.38 Å from the guest. An atom of Si lies off the sites, 2.38 Å from the guest. An atom of Si lies off the sites, 2.38 Å from the guest."}, "B": {"energy, eV": 0.05, "form": "The guest lies off the sites, 0.99 Å from the nearest. Empty or shared site: Si (1.0 Å from the guest). An atom of Si (2.3 Å from the guest) lies off the sites, 2.3 Å from an atom of Si."}}, "hops": [{"from": "A", "to": "B", "in which": "the guest moves 2.21 Å", "top, eV": 0.05}, {"from": "B", "to": "B", "in which": "the guest moves 1.48 Å, an atom of Si moves 1.46 Å and an atom of Si moves 1.34 Å", "top, eV": 0.07}, {"from": "B", "to": "A", "in which": "the guest moves 2.21 Å", "top, eV": 0.05}]}, "run_times": ["r²SCAN relaxation of the perfect supercell, in our DFT code (192 atoms): 189 s on 16 vCPUs (AMD EPYC).", "r²SCAN single points at the full cutoff, on the fine mesh with a search for lower electronic states, and on the coarse mesh, in our DFT code (192 atoms): 899 s on 32 vCPUs (AMD EPYC).", "single points in PBEsol, RPBE, optB86b-vdW, in our DFT code (192 atoms): 313 s on 8 vCPUs (AMD EPYC).", "relaxations of a reference crystal or molecule in each functional, in our DFT code, 10 runs (1 to 12 atoms): 5 to 29 s each on 8 vCPUs (AMD EPYC, Intel Xeon).", "a search for forms and paths with the learned potential PET-OMat-S 1.0, which only proposes structures (193 atoms): 1,198 s on 8 vCPUs (Intel Xeon).", "a stretch of the search for the lowest path, which is many r²SCAN relaxations and elastic bands, in our DFT code, 8 runs (193 atoms): 2,927 to 4,682 s each on 16 vCPUs (AMD EPYC, Intel Xeon, Intel Xeon 6975P-C).", "a stretch of the search for the lowest path, which is many r²SCAN relaxations and elastic bands, in our DFT code (193 atoms): 261 s on one H100.", "r²SCAN single points at the full cutoff, on the fine mesh with a search for lower electronic states, and on the coarse mesh, in our DFT code, 4 runs (193 atoms): 61 to 77 s each on one H100.", "single points in PBEsol, RPBE, optB86b-vdW, in our DFT code (193 atoms): 43 s on one H100.", "single points in HSE06, in our DFT code (193 atoms): 72 s on one H100."]}